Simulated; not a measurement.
{"formula": "BeS", "space_group": "R3m", "property": "a calculation that gave no result", "of": {"calculation": "the study of a defect", "settings": {"put": "Al", "on": "Be", "light": true}}, "method": {"name": "the study of a defect, for the crystal as relaxed in r²SCAN", "program": "VASP 6.6.1"}, "notes": ["The remaining notes are on the crystal's structure and ground state.", "The gap in r²SCAN is typically 20 to 30% too narrow, by our tests."], "structure": {"cell": {"a": 3.442, "c": 168.76}, "sites": [["Be", "3a", 0, 0, 0], ["Be", "3a", 0, 0, 0.0334], ["Be", "3a", 0, 0, 0.0668], ["Be", "3a", 0, 0, 0.1168], ["Be", "3a", 0, 0, 0.1668], ["Be", "3a", 0, 0, 0.2167], ["Be", "3a", 0, 0, 0.2667], ["Be", "3a", 0, 0, 0.3167], ["Be", "3a", 0, 0, 0.3834], ["Be", "3a", 0, 0, 0.4335], ["Be", "3a", 0, 0, 0.4834], ["Be", "3a", 0, 0, 0.5334], ["Be", "3a", 0, 0, 0.5834], ["Be", "3a", 0, 0, 0.6334], ["Be", "3a", 0, 0, 0.6834], ["Be", "3a", 0, 0, 0.7501], ["Be", "3a", 0, 0, 0.8001], ["Be", "3a", 0, 0, 0.8501], ["Be", "3a", 0, 0, 0.9001], ["Be", "3a", 0, 0, 0.95], ["S", "3a", 0, 0, 0.0125], ["S", "3a", 0, 0, 0.0459], ["S", "3a", 0, 0, 0.0793], ["S", "3a", 0, 0, 0.1293], ["S", "3a", 0, 0, 0.1793], ["S", "3a", 0, 0, 0.2292], ["S", "3a", 0, 0, 0.2792], ["S", "3a", 0, 0, 0.3292], ["S", "3a", 0, 0, 0.396], ["S", "3a", 0, 0, 0.446], ["S", "3a", 0, 0, 0.4959], ["S", "3a", 0, 0, 0.5459], ["S", "3a", 0, 0, 0.5959], ["S", "3a", 0, 0, 0.6458], ["S", "3a", 0, 0, 0.6959], ["S", "3a", 0, 0, 0.7626], ["S", "3a", 0, 0, 0.8126], ["S", "3a", 0, 0, 0.8626], ["S", "3a", 0, 0, 0.9126], ["S", "3a", 0, 0, 0.9625]], "relaxed_in": "r²SCAN", "starting_structure": "a guess, made by putting other elements into another crystal's structure, and relaxing or resizing it with learned potentials"}, "ground_state": {"method": "r²SCAN", "program": "our DFT code", "energy_above_hull_meV_per_atom": 0, "magnetic_order": "none"}, "notes_on_the_results": {"notes": ["It was stopped before it finished."]}, "run_times": {"this_calculation": ["Our DFT code, r²SCAN single point (40 atoms, 49 k-points): 8 s on 16 vCPUs (Intel Xeon).", "Our DFT code, r²SCAN DFPT Γ-point phonons, permittivity and Born charges with their ground state (40 atoms, 49 k-points, 240-point k-mesh for the field's response in a reduced basis): 77 min on 16 vCPUs (Intel Xeon).", "Our DFT code, HSE06 single point with band energies (40 atoms, 49 k-points, bands at 1 k-point): 2.0 min on 32 vCPUs (Intel Xeon).", "Our DFT code, r²SCAN single point with band energies (40 atoms, 100 k-points, bands at 4 k-points): 27 s on 16 vCPUs (Intel Xeon).", "pydefect, finite-size charge corrections, 9 runs: 9 to 17 s each on 4 vCPUs, summing to 1.9 min."]}}